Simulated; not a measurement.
{"material": "P6₃/mmc NiAs(10-10) on Ima2 Ca₂Al₂O₅(010)", "family": "metals on semiconductors and insulators", "design": {"substrate": "Ca2Al2O5", "film": "NiAs", "fit": 1}, "method": "One abrupt interface between two stoichiometric slabs in vacuum, at 0 K, with the film strained to the substrate. Indices are on the axes of each space group's standard setting. Each crystal was relaxed beforehand in r²SCAN+rVV10 in VASP. The learned potential PET-MAD ranked its faces and endings, and with D3 chose the arrangement, and but for magnetic metals and some other magnets set the film's thinning and inner displacements and each slab's far face, which DFT holds as they are. r²SCAN+rVV10 in our DFT code (PAW, 480 eV, dipole correction) relaxed up to 6 Å on each side of the interface, and the same atoms of each slab alone, for up to three pairs of endings. The values are those of the pair with the highest work of separation less the cost of its two cuts, which is the potential's less what the bare slabs gain in DFT. Band edges are those of the unstrained bulk crystals in HSE06, plus any spin–orbit shift from r²SCAN in VASP, lined up by the atoms' potentials in each slab's middle, and followed to the interface along any field there.", "check_against_measurements": {"summary": "The barriers were compared with published measurements on 249 pairs, whatever face was measured and with a pair's two barriers related by its measured gap, and were 0.45 eV off for electrons and 0.53 for holes (root mean square), with the largest misses on wide gaps. Their differences between two substrates under one metal beat predicting none, though for electrons only narrowly without the gaps of over 5 eV, but those between two metals on one substrate didn't: they were 0.44 eV off against 0.38, though 70% of those measured at 0.2 eV or more had the right sign. The works were compared with those of 62 pairs, mostly from liquid drops on ceramics or glass and then raised by 28% (the median by which the solid metals' calculated surface energies exceed their liquids' measured surface tensions), and were 0.76 J/m² too high on average, most of all on nitrides, SiC and diamond, and their differences were worse than predicting none (1.04 against 0.54 J/m²). The dipole is unchecked. Where two metals' barriers were calculated to differ by 0.65 eV or more, the measured difference was typically a third of that, so a ranking of metals is the calculation's, and may not hold in real contacts. The 25 electron barriers that were calculated at 0.6 eV or less, with 1.5 eV or more for holes, were 0.5 eV too low on average. About a fifth of the library was added after this comparison: most of its magnets, ordered alloys and semimetals, every crystal of over 24 atoms, and those with Pr, Nd or a noble gas. Eleven electron barriers with those metals, seven of them Cr's, were then 0.77 eV off, or 0.43 without Cr on BN, which was 2.2 eV too low. Three more were stopped unfinished.", "properties": {"electron barrier": {"bar": "missed, with an error in a change of substrate of 0.63 eV, against a bar of 0.40 and 1.31 for predicting no change", "least_change_taken_as_resolved": "0.65 eV"}, "hole barrier": {"bar": "missed, with an error in a change of substrate of 0.80 eV, against a bar of 0.40 and 1.71 for predicting no change", "least_change_taken_as_resolved": "0.8 eV"}}, "failed": {"a barrier's change between two metals on one substrate": "an error of 0.44 eV, against a bar of 0.40 and 0.38 for predicting no change", "work of separation": "an error in a change of 1.04 J/m², against a bar of 0.45 and 0.54 for predicting no change"}}, "known_limit": "Against measurements of liquid metals on crystals with a gap, this method's works of separation did worse than predicting no change. They are those of ideal, clean faces, and can be many times the measured ones, above all on diamond, SiC and nitrides. Our DFT code often warns that a k-mesh, which is shifted off Γ, lacks the crystal's symmetry. For 107 bulk crystals with that warning, the HSE06 gaps were within 0.1 eV of VASP's. Its effect on the slabs is untested.", "warnings": ["Nothing tests how far the two crystals would react in time, or whether this interface could be grown. Other faces, endings or oxygen contents can give very different values."], "caution": "Some of these results are doubtful; see the notes after them.", "substrate": {"formula": "Ca2Al2O5", "space_group": "Ima2", "lattice_lengths_A": [14.377, 5.391, 5.214], "face": "(010)", "cells_in_the_ending": 1, "outer_planes_before_relaxing": "O₂, O at 0.6 Å, Ca₂AlO₂ at 1.1 Å, Ca₂Al₂O₂ at 1.5 Å (the cut goes through a plane of O₄, and leaves it partly filled, with O₂)", "on_the_relaxed_bare_face": "each element's outermost atom lies at a depth of 0.0 Å for O, 0.7 Å for Al and 0.8 Å for Ca", "hse06_gap_eV": 5.29, "r2scan_rvv10_gap_without_spin_orbit_coupling_eV": 4.25, "spin_orbit_coupling_included": false, "bare_ionisation_energy_eV": 7.15, "bare_electron_affinity_eV": 1.86}, "film": {"formula": "NiAs", "space_group": "P6_3/mmc", "lattice_lengths_A": [3.593, 3.593, 4.999], "face": "(10-10)", "cells_in_the_ending": 1, "outer_planes_before_relaxing": "As, Ni₂ at 1.0 Å, As at 2.1 Å", "on_the_relaxed_bare_face": "each element's outermost atom lies at a depth of 0.0 Å for As and 1.1 Å for Ni", "note": "The lattice lengths are the unstrained crystal's, and the bare levels the strained film's.", "bare_work_function_eV": 5.01}, "fit": "4 cells of NiAs(10-10) on 1 of Ca₂Al₂O₅(010), with [0001] along [001], in 75.0 Å² and 190 atoms; the film is strained by +4.3% and +0.0% in the plane and −2.1% along its normal", "values": {"electron_barrier_eV": 2.15, "hole_barrier_eV": 3.14, "work_of_separation_J_per_m2": 0.83, "shortest_distance_across_A": 1.85, "interface_dipole_eV": 1.0}, "standard_errors": {}, "definitions": {"electron_barrier_eV": "The substrate's conduction edge less the Fermi level.", "hole_barrier_eV": "The Fermi level less the substrate's valence edge.", "work_of_separation_J_per_m2": "The energy to part the interface into two relaxed slabs, with the film still strained.", "shortest_distance_across_A": "The shortest distance between an atom of the substrate and one of the film.", "interface_dipole_eV": "How far joining raises the film's levels against the substrate's, from where a common vacuum level puts them."}, "search": ["the learned potential PET-MAD, with D3's dispersion, relaxed 32 placings, and has a work of separation of 0.98 J/m² for this one", "Ca₂Al₂O₅ ends, before relaxing and in one cell of its face, in O₂, O at 0.6 Å, Ca₂AlO₂ at 1.1 Å, Ca₂Al₂O₂ at 1.5 Å (the cut goes through a plane of O₄, and leaves it partly filled, with O₂)", "NiAs ends, before relaxing and in one cell of its face, in As, Ni₂ at 1.0 Å, As at 2.1 Å"], "other_endings": [], "bonding": "shortest distance across 1.85 Å (As–O, the film's atom first); contacts within 1.17 times their covalent radii and 0.7 Å of both atoms' shortest: As–O 2.7 per nm² at 1.85–1.86 Å, As–Al 1.3 per nm² at 2.49 Å, As–Ca 2.7 per nm² at 3.36–3.42 Å, Ni–Ca 1.3 per nm² at 3.44 Å", "structure": {"cell_A": [[5.214, 0.0, 0.0], [0.0, 14.377, 0.0], [0.0, 0.0, 44.8]], "symbols": "O O O Al O O Ca Ca Al Al Ca Ca O O Al O O O O O O Al O O Ca Ca Al Al Ca Ca O O Al O O O O O O Al O O Ca Ca Al Al Ca Ca O O Al O O O O O O Al O O Ca Ca Al Al Ca Ca O O Al O O O O O O Al O O Ca Ca Al Al Ca Ca O O Al O O O O O O Al O O Ca Ca Al Al Ca Ca O O Al O O O O O O Al O O Ca Ca Al Al Ca Ca O O Al O O O As Ni Ni As As Ni Ni As As Ni Ni As As Ni Ni As As Ni Ni As As Ni Ni As As Ni Ni As As Ni Ni As As Ni Ni As As Ni Ni As As Ni Ni As As Ni Ni As As Ni Ni As As Ni Ni As As Ni Ni As As Ni Ni As", "substrate_atoms": 126, "positions_from_the_learned_potential_A": [[1.18, 7.24, 6.97], [1.18, 14.33, 6.97], [0.65, 10.78, 7.32], [2.28, 10.78, 7.75], [2.86, 2.01, 7.72], [2.86, 5.18, 7.71], [5.21, 1.57, 7.85], [5.21, 5.62, 7.83], [2.47, 0.21, 8.14], [2.47, 6.98, 8.14], [5.21, 12.74, 8.06], [5.21, 8.82, 8.06], [2.88, 12.31, 8.25], [2.88, 9.24, 8.24], [2.48, 3.6, 8.37], [0.7, 3.6, 8.72], [1.39, 6.95, 9.55], [1.39, 0.23, 9.55], [3.99, 0.14, 9.24], [3.99, 7.04, 9.24], [3.28, 3.6, 9.96], [5.03, 3.6, 10.3], [0.16, 9.21, 10.41], [0.16, 12.36, 10.41], [2.64, 8.73, 10.56], [2.64, 12.84, 10.56], [0.06, 7.2, 10.73], [0.06, 14.37, 10.73], [2.65, 5.6, 10.9], [2.65, 1.59, 10.9], [0.1, 5.14, 11.05], [0.1, 2.05, 11.04], [5.03, 10.78, 11.1], [3.26, 10.78, 11.45], [3.93, 14.23, 12.02], [3.93, 7.34, 12.02], [1.33, 7.34, 12.14], [1.33, 14.23, 12.14], [0.65, 10.78, 12.69], [2.4, 10.78, 13.02], [2.73, 2.03, 13.13], [2.73, 5.16, 13.13], [0.02, 1.54, 13.29], [0.02, 5.64, 13.29], [2.66, 14.38, 13.42], [2.66, 7.19, 13.42], [0.02, 12.83, 13.55], [0.02, 8.73, 13.55], [2.73, 12.35, 13.72], [2.73, 9.22, 13.72], [2.4, 3.59, 13.82], [0.65, 3.59, 14.15], [1.35, 7.04, 14.76], [1.35, 0.15, 14.76], [3.95, 0.15, 14.78], [3.95, 7.04, 14.78], [3.25, 3.59, 15.38], [5.01, 3.59, 15.72], [0.13, 9.22, 15.82], [0.13, 12.35, 15.82], [2.62, 8.73, 15.99], [2.62, 12.83, 15.99], [0.05, 7.19, 16.12], [0.05, 14.38, 16.12], [2.62, 5.64, 16.25], [2.62, 1.54, 16.25], [0.13, 5.16, 16.41], [0.13, 2.03, 16.41], [5.01, 10.78, 16.52], [3.25, 10.78, 16.85], [3.95, 14.23, 17.45], [3.95, 7.33, 17.45], [1.35, 7.33, 17.48], [1.35, 14.23, 17.48], [0.65, 10.78, 18.08], [2.4, 10.78, 18.41], [2.73, 2.03, 18.52], [2.73, 5.16, 18.52], [0.02, 1.54, 18.68], [0.02, 5.64, 18.68], [2.66, 14.38, 18.81], [2.66, 7.19, 18.81], [0.02, 12.83, 18.94], [0.02, 8.73, 18.94], [2.73, 12.35, 19.11], [2.73, 9.22, 19.11], [2.4, 3.59, 19.21], [0.65, 3.59, 19.55], [1.34, 7.05, 20.12], [1.34, 0.14, 20.11], [3.93, 0.12, 20.21], [3.93, 7.07, 20.21], [3.25, 3.6, 20.78], [5.02, 3.59, 21.13], [0.14, 9.25, 21.21], [0.13, 12.32, 21.19], [2.63, 8.8, 21.34], [2.64, 12.77, 21.33], [0.06, 7.21, 21.5], [0.07, 14.35, 21.5], [2.63, 5.63, 21.61], [2.64, 1.55, 21.62], [0.1, 5.21, 21.75], [0.1, 1.98, 21.75], [5.03, 10.79, 21.97], [3.27, 10.78, 22.31], [4.08, 14.18, 22.98], [4.07, 7.37, 22.97], [1.4, 7.35, 22.74], [1.42, 14.21, 22.73], [0.69, 10.79, 23.55], [2.46, 10.78, 23.93], [2.91, 1.98, 23.99], [2.9, 5.22, 23.99], [5.21, 1.6, 24.06], [5.21, 5.57, 24.06], [2.6, 14.22, 24.0], [2.59, 7.31, 24.01], [0.01, 12.65, 24.75], [0.03, 8.88, 24.64], [2.87, 12.42, 24.48], [2.86, 9.13, 24.45], [2.35, 3.59, 24.54], [0.64, 3.59, 24.3], [1.33, 7.09, 25.31], [1.34, 0.09, 25.31], [4.49, 8.98, 37.83], [3.25, 10.77, 36.78], [0.52, 10.78, 36.78], [1.88, 12.57, 36.06], [4.49, 10.78, 34.83], [3.18, 12.57, 33.91], [0.59, 12.58, 33.91], [1.89, 10.78, 32.92], [4.49, 8.98, 31.88], [3.2, 10.78, 30.89], [0.57, 10.78, 30.86], [1.93, 12.56, 29.94], [4.48, 10.78, 28.76], [3.1, 9.06, 27.91], [0.55, 8.95, 28.0], [1.63, 10.77, 26.88], [4.49, 12.57, 37.83], [3.25, 14.37, 36.78], [0.52, 14.37, 36.78], [1.88, 1.79, 36.06], [4.49, 14.37, 34.83], [3.18, 1.79, 33.91], [0.59, 1.79, 33.91], [1.89, 14.37, 32.92], [4.49, 12.57, 31.88], [3.19, 14.37, 30.9], [0.58, 14.35, 30.87], [1.9, 1.79, 29.99], [4.48, 14.37, 28.79], [3.11, 12.5, 27.9], [0.55, 12.59, 27.99], [1.8, 0.02, 27.1], [4.49, 1.79, 37.83], [3.25, 3.58, 36.78], [0.52, 3.59, 36.78], [1.88, 5.38, 36.06], [4.49, 3.59, 34.83], [3.18, 5.38, 33.91], [0.59, 5.39, 33.91], [1.89, 3.59, 32.92], [4.49, 1.79, 31.88], [3.2, 3.58, 30.91], [0.58, 3.59, 30.86], [1.9, 5.39, 29.99], [4.36, 3.59, 28.78], [3.17, 1.73, 27.96], [0.61, 1.89, 28.06], [2.06, 3.59, 27.0], [4.49, 5.38, 37.83], [3.25, 7.18, 36.78], [0.52, 7.18, 36.78], [1.88, 8.98, 36.06], [4.49, 7.18, 34.83], [3.18, 8.98, 33.91], [0.59, 8.98, 33.91], [1.89, 7.18, 32.92], [4.49, 5.38, 31.88], [3.19, 7.18, 30.9], [0.58, 7.2, 30.87], [1.92, 8.99, 29.95], [4.47, 7.19, 28.79], [3.17, 5.45, 27.95], [0.61, 5.28, 28.06], [1.78, 7.16, 27.11]], "relaxed_positions_A": [[1.18, 7.24, 6.97], [1.18, 14.33, 6.97], [0.65, 10.78, 7.32], [2.28, 10.78, 7.75], [2.86, 2.01, 7.72], [2.86, 5.18, 7.71], [5.21, 1.57, 7.85], [5.21, 5.62, 7.83], [2.47, 0.21, 8.14], [2.47, 6.98, 8.14], [5.21, 12.74, 8.06], [5.21, 8.82, 8.06], [2.88, 12.31, 8.25], [2.88, 9.24, 8.24], [2.48, 3.6, 8.37], [0.7, 3.6, 8.72], [1.39, 6.95, 9.55], [1.39, 0.23, 9.55], [3.99, 0.14, 9.24], [3.99, 7.04, 9.24], [3.28, 3.6, 9.96], [5.03, 3.6, 10.3], [0.16, 9.21, 10.41], [0.16, 12.36, 10.41], [2.64, 8.73, 10.56], [2.64, 12.84, 10.56], [0.06, 7.2, 10.73], [0.06, 14.37, 10.73], [2.65, 5.6, 10.9], [2.65, 1.59, 10.9], [0.1, 5.14, 11.05], [0.1, 2.05, 11.04], [5.03, 10.78, 11.1], [3.26, 10.78, 11.45], [3.93, 14.23, 12.02], [3.93, 7.34, 12.02], [1.33, 7.34, 12.14], [1.33, 14.23, 12.14], [0.65, 10.78, 12.69], [2.4, 10.78, 13.02], [2.73, 2.03, 13.13], [2.73, 5.16, 13.13], [0.02, 1.54, 13.29], [0.02, 5.64, 13.29], [2.66, 14.38, 13.42], [2.66, 7.19, 13.42], [0.02, 12.83, 13.55], [0.02, 8.73, 13.55], [2.73, 12.35, 13.72], [2.73, 9.22, 13.72], [2.4, 3.59, 13.82], [0.65, 3.59, 14.15], [1.35, 7.04, 14.76], [1.35, 0.15, 14.76], [3.95, 0.15, 14.78], [3.95, 7.04, 14.78], [3.25, 3.59, 15.38], [5.01, 3.59, 15.72], [0.13, 9.22, 15.82], [0.13, 12.35, 15.82], [2.62, 8.73, 15.99], [2.62, 12.83, 15.99], [0.05, 7.19, 16.12], [0.05, 14.38, 16.12], [2.62, 5.64, 16.25], [2.62, 1.54, 16.25], [0.13, 5.16, 16.41], [0.13, 2.03, 16.41], [5.01, 10.78, 16.52], [3.25, 10.78, 16.85], [3.95, 14.23, 17.45], [3.95, 7.33, 17.45], [1.35, 7.33, 17.48], [1.35, 14.23, 17.48], [0.65, 10.78, 18.08], [2.4, 10.78, 18.41], [2.73, 2.03, 18.52], [2.73, 5.16, 18.52], [0.02, 1.54, 18.68], [0.02, 5.64, 18.68], [2.66, 14.38, 18.81], [2.66, 7.19, 18.81], [0.02, 12.83, 18.94], [0.02, 8.73, 18.94], [2.73, 12.35, 19.11], [2.73, 9.22, 19.11], [2.4, 3.59, 19.21], [0.65, 3.59, 19.55], [1.33, 7.05, 20.11], [1.33, 0.14, 20.11], [3.93, 0.12, 20.21], [3.93, 7.07, 20.21], [3.25, 3.59, 20.79], [5.02, 3.59, 21.13], [0.13, 9.24, 21.19], [0.13, 12.32, 21.2], [2.63, 8.79, 21.34], [2.63, 12.77, 21.35], [0.06, 7.2, 21.49], [0.06, 14.37, 21.49], [2.64, 5.64, 21.62], [2.64, 1.55, 21.62], [0.1, 5.21, 21.74], [0.1, 1.97, 21.74], [5.02, 10.77, 21.95], [3.27, 10.78, 22.3], [4.05, 14.19, 22.96], [4.05, 7.37, 22.97], [1.39, 7.36, 22.74], [1.38, 14.2, 22.74], [0.68, 10.77, 23.53], [2.46, 10.78, 23.92], [2.89, 1.96, 23.99], [2.89, 5.22, 23.99], [5.2, 1.62, 24.06], [5.2, 5.58, 24.05], [2.58, 14.26, 24.02], [2.57, 7.32, 24.01], [0.01, 12.7, 24.56], [-0.0, 8.88, 24.65], [2.86, 12.43, 24.44], [2.86, 9.13, 24.46], [2.34, 3.59, 24.54], [0.65, 3.59, 24.23], [1.31, 7.09, 25.32], [1.31, 0.09, 25.32], [4.51, 8.98, 37.87], [3.26, 10.77, 36.82], [0.53, 10.78, 36.82], [1.9, 12.57, 36.1], [4.51, 10.78, 34.87], [3.19, 12.57, 33.95], [0.61, 12.58, 33.95], [1.9, 10.78, 32.96], [4.51, 8.98, 31.92], [3.22, 10.78, 30.95], [0.6, 10.78, 30.92], [1.97, 12.57, 29.97], [4.56, 10.78, 28.78], [3.14, 9.13, 27.92], [0.58, 8.94, 28.04], [1.61, 10.78, 26.9], [4.51, 12.57, 37.87], [3.26, 14.37, 36.82], [0.53, 14.37, 36.82], [1.9, 1.79, 36.1], [4.51, 14.37, 34.87], [3.19, 1.79, 33.95], [0.61, 1.79, 33.95], [1.9, 14.37, 32.96], [4.51, 12.57, 31.92], [3.21, 14.39, 30.96], [0.59, 14.33, 30.9], [1.89, 1.78, 30.01], [4.5, 14.37, 28.8], [3.13, 12.43, 27.93], [0.58, 12.62, 28.04], [1.82, 0.01, 27.1], [4.51, 1.79, 37.87], [3.26, 3.58, 36.82], [0.53, 3.59, 36.82], [1.9, 5.38, 36.1], [4.51, 3.59, 34.87], [3.19, 5.38, 33.95], [0.61, 5.39, 33.95], [1.9, 3.59, 32.96], [4.51, 1.79, 31.92], [3.21, 3.59, 30.95], [0.59, 3.59, 30.91], [1.9, 5.39, 30.01], [4.38, 3.59, 28.78], [3.18, 1.73, 28.0], [0.62, 1.9, 28.07], [2.08, 3.59, 27.01], [4.51, 5.39, 37.87], [3.26, 7.18, 36.82], [0.53, 7.19, 36.82], [1.9, 8.98, 36.1], [4.51, 7.18, 34.87], [3.19, 8.98, 33.95], [0.61, 8.98, 33.95], [1.9, 7.18, 32.96], [4.51, 5.39, 31.92], [3.21, 7.16, 30.96], [0.59, 7.22, 30.9], [1.97, 8.99, 29.97], [4.51, 7.18, 28.8], [3.18, 5.45, 28.0], [0.63, 5.29, 28.07], [1.84, 7.17, 27.09]], "largest_force_eV_per_A": 0.075}, "notes_on_the_results": {"warnings": ["Ca₂Al₂O₅'s bare levels, and so the dipole, are those of its partly filled plane, and may be far from a real surface's. So may the line-up, where the crystals hardly bond."]}, "run_times": ["structure search with the learned potential PET-MAD and D3 (190 atoms): 417 s on 16 vCPUs (AMD EPYC).", "r²SCAN+rVV10 potentials and edges of a bulk crystal in our DFT code (18 atoms): 8 s on 16 vCPUs (AMD EPYC).", "HSE06 band edges of a bulk crystal in our DFT code (18 atoms): 14 s on 16 vCPUs (AMD EPYC).", "r²SCAN+rVV10 relaxation of a slab in our DFT code, 3 runs (64 to 190 atoms): 91 to 1,063 s each on 16 vCPUs (AMD EPYC, Intel Xeon).", "r²SCAN+rVV10 single point of a slab in our DFT code, 3 runs (64 to 190 atoms): 69 to 352 s each on 16 vCPUs (AMD EPYC, Intel Xeon)."]}